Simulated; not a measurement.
{"formula": "Ac2TeS2", "space_group": "P-3m1", "property": "band gap", "method": {"name": "HSE06, without phonons or spin–orbit coupling, but for the values that name the coupling", "program": "dft", "known_error": "In our tests on 150 semiconductors to which it gave 1 to 4 eV, HSE06 missed the measured gap by 0.3 eV on average, and was up to about 1 eV too narrow in ionic ones."}, "notes": ["The change that spin–orbit coupling makes to the gap is from HSE06 made self-consistent with it.", "In our tests on 16 gaps under 4 eV, HSE06 with the coupling was 0.2 eV narrower than measured on average, and it can be 1 eV narrower in an ionic crystal."], "values": {"band_gap_eV": 3.09, "gap_type": "indirect", "valence_top_at": "Γ", "conduction_bottom_at": "M", "least_direct_gap_eV": 3.38, "least_direct_gap_at": "Γ", "band_gap_with_spin_orbit_eV": 2.97, "least_direct_gap_with_spin_orbit_eV": 3.21}, "structure": {"cell": {"a": 4.884, "c": 8.012}, "sites": [["Ac", "2d", "1/3", "2/3", 0.2645], ["Te", "1a", 0, 0, 0], ["S", "2d", "1/3", "2/3", 0.6368]], "relaxed_in": "r²SCAN+rVV10", "starting_structure": "a guess, made by putting other elements into another crystal's structure, and relaxing or resizing it with learned potentials"}, "ground_state": {"method": "r²SCAN+rVV10", "program": "dft", "energy_above_hull_meV_per_atom": 0, "band_gap_eV": 2.59, "band_gap_with_spin_orbit_eV": 2.5, "magnetic_order": "none"}, "run_times": {"this_property": ["HSE06 single point with band energies (5 atoms, 75 k-points, bands at 5 k-points): 24 s on 16 vCPUs (Intel Xeon).", "HSE06 single point (5 atoms, 36 k-points): 7 s on 16 vCPUs (Intel Xeon).", "HSE06+SOC single point (5 atoms, 36 k-points): 16 min on 16 vCPUs (Intel Xeon).", "Together these used 4.4 vCPU-hours."]}}